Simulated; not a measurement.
{"formula": "K3LuAs2", "space_group": "Ibam", "property": "orbital make-up of the electronic states", "method": {"name": "r²SCAN+rVV10, with Löwdin's projections of the states", "program": "our DFT code", "known_error": "In our tests on 61 crystals, our DFT code and VASP agreed within 0.05 eV on a centre and 1 point on a share nine times in ten, but another choice of orbitals often changes a share by 10 to 60% of itself, and typically moves a centre by 0.1 eV, or by 0.3 for an early metal's d and 0.7 for a metal's p."}, "notes": ["Our DFT code projects the states on free atoms' orbitals, made orthogonal by Löwdin's method, and our own script averages over energy, so counts and shares are approximate.", "A shell's centre is the mean energy of the middle 80% of its filled states, over all its element's atoms, and its marks are the means around their 10% and 90% points. Its count includes its share of the bonds, so a formally empty shell has one too.", "Energies are from the valence-band top, and states are counted down to −12 eV, or −17 for K 3p, Lu 5d, As 4s and As 4p. A shell may have gaps between its marks, so its centre is a mean and needn't be a level. Weight in a distant band can pull a mark far out, and the centre too.", "The shares of the highest filled and the lowest empty state are means over any states that are degenerate with them. Those within 0.3 eV can differ, since a flatter band nearby can outweigh that state.", "The d shell of Lu is wide enough to take in part of the neighbours' states, so its weight in the filled states can be too high.", "r²SCAN puts Lu's filled 4f levels too high, so their centre is too shallow.", "These states are calculated without spin–orbit coupling, which would split Lu 4f.", "The remaining notes are on the crystal's structure and ground state.", "The gap in r²SCAN+rVV10 is typically 20 to 30% too narrow, by our tests."], "caution": "Some of these results are doubtful; see the notes after them.", "values": {"filled_shells": {"K 3p": {"electrons_per_atom": 6.0, "centre_eV": -14.62, "lower_mark_eV": -14.8, "upper_mark_eV": -14.3}, "Lu 5d": {"electrons_per_atom": 2.0, "centre_eV": null, "lower_mark_eV": null, "upper_mark_eV": -0.6}, "Lu 4f": {"electrons_per_atom": 14.0, "centre_eV": -4.26, "lower_mark_eV": -4.3, "upper_mark_eV": -4.2}, "As 4s": {"electrons_per_atom": 1.6, "centre_eV": -9.18, "lower_mark_eV": -9.5, "upper_mark_eV": -8.7}, "As 4p": {"electrons_per_atom": 4.4, "centre_eV": -1.02, "lower_mark_eV": -2.1, "upper_mark_eV": -0.5}}, "shares_within_0.3_eV_of_the_valence_band_top_percent": {"As 4p": 91, "Lu 5d": 3, "the rest": 6}, "shares_within_0.3_eV_of_the_conduction_band_bottom_percent": {"As 4s": 23, "Lu 5d": 4, "As 4p": 3, "the rest": 70}, "shares_of_the_highest_filled_state_percent": {"As 4p": 94, "Lu 5d": 1, "the rest": 5}, "shares_of_the_lowest_empty_state_percent": {"As 4s": 26, "the rest": 74}}, "structure": {"cell": {"a": 7.851, "b": 15.133, "c": 7.012}, "sites": [["K", "4a", 0, 0, 0.25], ["K", "8j", 0.2106, 0.3102, 0], ["Lu", "4b", 0.5, 0, 0.25], ["As", "8j", 0.1936, 0.5989, 0]], "relaxed_in": "r²SCAN+rVV10", "starting_structure": "a guess, made by putting other elements into another crystal's structure, and relaxing or resizing it with learned potentials"}, "ground_state": {"method": "r²SCAN+rVV10", "program": "our DFT code", "energy_above_hull_meV_per_atom": 13, "magnetic_order": "none"}, "notes_on_the_results": {"notes": ["Part of Lu 5d lies far down, among the s bands, which pull its lower mark down to −8.9 eV, and can pull its centre too, which comes out at −1.94 eV, so neither is given as a value.", "The highest energy at which K 3p holds most of the states is −14.20 eV, and the next band begins 4.50 eV above that.", "The rest of the states lies in shells that aren't named, such as most elements' outer s, or in no orbital, as between the atoms. At the conduction-band bottom it is so large that the named shells are a poor description. Most metals' empty p shells aren't projected on, so their neighbours' counts and shares take in part of that weight."]}, "run_times": {"this_property": ["Our DFT code, r²SCAN+rVV10 single point with density of states (12 atoms, 4×4×4 k-mesh, 9×9×9 k-mesh for the density of states): 59 s on 16 vCPUs (Intel Xeon)."]}}